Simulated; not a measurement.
{"formula": "Y20Sn12C", "space_group": "P2/m", "property": "Bader charges", "method": {"name": "r²SCAN, with Bader's analysis of an all-electron density by linearised augmented plane waves (LAPW), on the structure that was relaxed by PAW", "program": "The DFT code, after a first analysis in the DFT code", "known_error": "LAPW is used since a first analysis by PAW showed a very flat density between the atoms. There a small change of the density can create, remove or multiply the electrons outside the atoms, and the DFT code warns that even a small error or strain can change an atom's charge by over 1 e. We give no figure for LAPW's own error, and these values are for one functional, one volume and one k-mesh, and for its default basis. A larger basis can still change or remove a faint maximum."}, "notes": ["Sites are numbered by element in the order of the structure's list, and are given only where an element's atoms differ by 0.05 e or more.", "A Bader charge is not an oxidation state: in a salt it's usually smaller, and in an alloy it also counts how the atoms share the space.", "Our own script averages the atoms' charges, and gives any maximum of the density on a bond between two like atoms of a non-metal or metalloid to those atoms.", "Electrons between the atoms, as in an electride, count as an atom's unless the density has a maximum there.", "The values leave out spin–orbit coupling."], "structure": {"cell": {"a": 6.612, "b": 15.491, "c": 8.947, "beta": 90.01}, "sites": [["Y", "2i", 0, 0.3349, 0], ["Y", "2j", 0.5, 0.331, 0], ["Y", "2k", 0, 0.1686, 0.5], ["Y", "2l", 0.5, 0.1642, 0.5], ["Y", "2m", 0.224, 0, 0.7731], ["Y", "2n", 0.2516, 0.5, 0.26], ["Y", "4o", 0.2241, 0.1133, 0.1139], ["Y", "4o", 0.251, 0.3802, 0.6191], ["Sn", "2m", 0.2443, 0, 0.3998], ["Sn", "2n", 0.2537, 0.5, 0.8945], ["Sn", "4o", 0.2476, 0.1993, 0.8009], ["Sn", "4o", 0.2519, 0.3023, 0.302], ["C", "1a", 0, 0, 0]], "relaxed_in": "r²SCAN", "starting_structure": "a guess, made by putting other elements into another crystal's structure, and relaxing or resizing it with learned potentials"}, "values": {"mean_charges_e": {"Y": 1.45, "Sn": -2.2, "C": -2.54}, "charges_of_unlike_sites_e": {"Y1": 1.47, "Y2": 1.49, "Y3": 1.47, "Y4": 1.49, "Y5": 1.56, "Y6": 1.24, "Y7": 1.56, "Y8": 1.31, "Sn1": -2.14, "Sn2": -2.25, "Sn3": -2.16, "Sn4": -2.23}, "mean_basin_volumes_Å3": {"Y": 19.4, "Sn": 42.2, "C": 23.2}}, "ground_state": {"method": "r²SCAN", "program": "dft", "energy_above_hull_meV_per_atom": 0, "magnetic_order": "none"}, "notes_on_the_results": {"notes": ["LAPW finds no maxima of the density that belong to no atom, but a small change of the density could create some.", "A run by PAW on the same build, with a cutoff of 700 eV, has no electrons outside the atoms, and the same charges within 0.01 e."]}, "run_times": {"this_property": ["r²SCAN single point with Bader charges (33 atoms, 96 k-points): 56 s on 16 vCPUs (Intel Xeon).", "r²SCAN all-electron LAPW single point with Bader charges (33 atoms, 96 k-points): 3.5 min on 16 vCPUs (Intel Xeon).", "r²SCAN single point with Bader charges (33 atoms, 96 k-points, 700 eV cutoff): 3.8 min on 4 vCPUs (Intel Xeon).", "Together these used 85 vCPU-minutes."]}}